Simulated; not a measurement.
{"property": "local vibrational modes of a defect", "host": "zinc-blende GaAs", "formula": "GaAs", "defect": "N on a site of As paired with an interstitial H", "symbol": "N_As–H_i", "charge": "+1", "space_group_of_the_host": "F-43m", "series": ["Local modes of an interstitial H paired with another defect, in zinc-blende GaAs", "Local modes of N_As–H_i in zinc-blende GaAs, by charge", "Local modes of N_As–H_i(+1) across hosts"], "method": "Every value is calculated by DFT, and not measured, in the plane-wave PAW program VASP 6.6.1, and is in the meta-GGA r²SCAN unless it's under another method's name. The cell has 64 sites, on the lattice of r²SCAN in our DFT code, with a shifted 2×2×2 k-mesh, a cutoff of 500 eV and the PAW files As_GW, Ga_d_GW, H_GW and N_GW_new. Its charge has a uniform background, and its forces no correction for that. Each run began with a rough one in PBEsol, from neutral atoms, whose mismatch in charge can set off a BRMIX warning there. The form and spin that it starts from were the lowest at this charge in HSE06, in a search of many sites, shapes and spins in our DFT code, on an earlier build, in which this charge is stable for some Fermi levels. That leaves out states whose carrier spreads into the host's bands. Such a search misses a lower form in about 4% of cases. r²SCAN relaxed that start, and moved each light atom (H#1 and N#2) by ±0.02 Å along three axes. The other force constants began as the perfect supercell's in r²SCAN, with guessed springs for new bonds. Those that a local mode needs were then calculated, by further moves along it, until at least 95% of it lay along calculated moves. That analysis is by our own code. To compare methods, r²SCAN, the screened hybrid HSE06 and the GGAs PBEsol and RPBE were each set to relax the defect in a cell of 64 sites with one k-point, and to move it there along the highest of those modes, up to three (only the highest of a degenerate set), allowing for a small change in their shape. All keep that one lattice. Each method's own would change its values. A stretch's anharmonic levels solve Schrödinger's equation on r²SCAN's curve along that mode alone. That leaves out its coupling to bends, rotation and the neighbours' own motion, which matters most for H between two atoms or in a strong hydrogen bond. There is no dispersion term, spin–orbit coupling, temperature or zero-point expansion of the lattice.", "lab_check": "For modes of H, r²SCAN passed a check against 43 measured lines, mostly stretches, in Si, Ge, III–V and II–VI compounds and oxides. Taking the anharmonic fundamental where one is given, it was 3.3% off on average and 12% at worst, and its changes between defects in one host were 15% off, with the right sign in all 61 that were over 3%. Ten of those stretches have only a harmonic value, which was 5% too high on average. With the same anharmonic shifts, HSE06 was about 4% off (mostly too high), PBEsol 6% (mostly too low) and RPBE 3%. For modes of heavier atoms, r²SCAN passed a check against 45 measured lines in semiconductors, with none in an oxide. It found no mode for one. Its harmonic values of the rest were 2.0% off on average and 9% at worst, and its changes between defects in one host were 8% off, with the right sign in 269 of the 270 that were over 3%. HSE06 was about 2% off, and PBEsol and RPBE 3 to 4% too low. Over both H and heavier atoms, 45 isotope shifts were 4.6% off. Most of the measured lines were read in abstracts, reviews and tables, and no mode in a gap of the host's bands was among them.", "known_error": "No larger cell was tried in this host. In silicon, a cell of this size with this k-mesh mostly gave wavenumbers up to 3% lower than one of 216 sites, and another structure for H beside Pt or Ag. Harder PAW files at 950 eV changed 115 defects' modes by 0.5% on average and 7% at most. Moving every atom changed three defects' by at most 0.2%. A mode near a band's edge can count as local in one cell and not in another, and one can be missed if it's weakly localised, above all in a gap, or if it lies mostly on a displaced neighbour. Under 1,000 cm⁻¹ HSE06's values, which come from its forces, are now and then rough. ", "definitions": "A local mode here lies outside the perfect crystal's phonon bands (over 1% above their top, or in a gap and 2.5% clear of them), and has at least 30% of its kinetic energy on the light atoms and their neighbours. The defect's other atoms may have modes of their own, which are given apart, and only where they were calculated and lie over 2% above the bands. The point group is that of the atoms within about 3 Å of the defect, to 0.05 Å. Modes that it makes degenerate are given as one, at their mean, since the cell's shape and its k-points can split them, and can lower the point group too. Wavenumbers are harmonic unless they're called anharmonic, and are for each element's commonest isotope. Whether a mode shows in infrared absorption or Raman scattering isn't calculated. A light atom's force constants and own wavenumbers are with every other atom held, along its three principal axes, and aren't lines of a spectrum. Its quartiles are those of the wavenumbers among which its kinetic energy along that axis is shared once all atoms move. Inside the host's bands these are rough, since they rest mostly on the perfect crystal's force constants, and are no sharp lines. A small v is a vacancy.", "structure_in_r²SCAN": {"shape": "One H lies between the sites, with 1 N at 1.03 Å and 4 Ga at 2.50 to 2.51 Å. One N lies 0.45 Å from a 4-fold site of As, with 1 H at 1.03 Å and 3 Ga at 2.07 Å. Those two atoms are 1.03 Å apart.", "point_group": "C3v", "atoms_Å": {"H#1": "0.000 0.000 0.000", "N#2": "0.593 0.594 0.593", "Ga#3": "1.671 1.672 -0.813", "Ga#4": "-0.814 1.672 1.671", "Ga#5": "1.671 -0.813 1.672", "Ga#6": "-1.450 -1.449 -1.450"}, "largest_force_left_eV/Å": 0.01}, "electrons_in_r²SCAN": {"net_spin_μB": 0, "least_gap_within_one_spin_at_the_k_point_eV": 1.36, "energies_of_other_net_spins_above_it_unrelaxed_with_64_sites_and_one_k_point_eV": {"2 μB": 1.37}}, "top_of_the_host's_phonon_bands_in_r²SCAN": "285 cm⁻¹, from the force constants of a perfect cell of 216 sites. Those lack the long-range field of the longest longitudinal optical waves, which may lie higher, or in a gap. Without that field a gap among the optical bands can also close, and a mode in it then isn't listed.", "local_modes": [{"r²SCAN_wavenumber_cm⁻¹": 3320, "degeneracy": 1, "lies": "1064% above the host's phonon bands", "motion": "It mainly stretches N#2–H#1.", "shares_of_its_kinetic_energy": {"H#1": 0.94, "N#2": 0.07}, "moves_for_a_longest_of_1": {"H#1": "-0.58 -0.58 -0.58", "N#2": "0.04 0.04 0.04"}, "changes_of_bonds_with_those_moves": {"H#1–N#2": 1.07}, "direction_of_H#1's_move": "0° from a ⟨111⟩ direction", "isotopes_in_r²SCAN": [{"change": "D in place of H at H#1", "wavenumber_cm⁻¹": 2424, "shift_cm⁻¹": -896.0, "ratio_of_H's_to_D's": 1.37}, {"change": "¹⁵N in place of ¹⁴N at N#2", "wavenumber_cm⁻¹": 3312, "shift_cm⁻¹": -7.1}], "anharmonic_in_r²SCAN": {"fundamental_cm⁻¹": 3155, "change_from_the_harmonic_%": -4.9, "first_overtone_cm⁻¹": 6137, "fundamental_with_D_cm⁻¹": 2337, "ratio_of_H's_to_D's": 1.35, "change_in_N#2–H#1_in_Å_and_energy_in_eV": ["-0.265 2.574", "-0.132 0.453", "0.000 0.000", "0.132 0.252", "0.265 0.768", "0.397 1.328", "0.529 1.828"]}, "by_method_with_64_sites_and_one_k_point_cm⁻¹": {"r²SCAN": 3342, "HSE06": 3413, "PBEsol": 3231, "RPBE": 3286}, "methods'_range_as_%_of_their_mean": 5.5}, {"r²SCAN_wavenumber_cm⁻¹": 876, "degeneracy": 2, "split_in_this_cell_into_cm⁻¹": [876, 876], "lies": "207% above the host's phonon bands", "motion": "H#1 moves across its bond to N#2: a bend, or wag.", "shares_of_its_kinetic_energy": {"H#1": 0.92, "N#2": 0.07}, "isotopes_in_r²SCAN": [{"change": "D in place of H at H#1", "wavenumber_cm⁻¹": 651, "shift_cm⁻¹": -225.3, "ratio_of_H's_to_D's": 1.346}, {"change": "¹⁵N in place of ¹⁴N at N#2", "wavenumber_cm⁻¹": 874, "shift_cm⁻¹": -2.1}], "by_method_with_64_sites_and_one_k_point_cm⁻¹": {"r²SCAN": 882, "HSE06": 899, "PBEsol": 865, "RPBE": 867}, "methods'_range_as_%_of_their_mean": 3.9}, {"r²SCAN_wavenumber_cm⁻¹": 429, "degeneracy": 2, "split_in_this_cell_into_cm⁻¹": [429, 429], "lies": "51% above the host's phonon bands", "shares_of_its_kinetic_energy": {"N#2": 0.85, "H#1": 0.07, "Ga#3": 0.02, "Ga#4": 0.02, "Ga#5": 0.02}, "isotopes_in_r²SCAN": [{"change": "D in place of H at H#1", "wavenumber_cm⁻¹": 412, "shift_cm⁻¹": -17.4, "ratio_of_H's_to_D's": 1.042}, {"change": "¹⁵N in place of ¹⁴N at N#2", "wavenumber_cm⁻¹": 417, "shift_cm⁻¹": -12.4}], "by_method_with_64_sites_and_one_k_point_cm⁻¹": {"r²SCAN": 430, "HSE06": 436, "PBEsol": 423, "RPBE": 426}, "methods'_range_as_%_of_their_mean": 3.0}, {"r²SCAN_wavenumber_cm⁻¹": 398, "degeneracy": 1, "lies": "40% above the host's phonon bands", "shares_of_its_kinetic_energy": {"N#2": 0.81, "H#1": 0.06, "Ga#3": 0.04, "Ga#4": 0.04, "Ga#5": 0.04}, "moves_for_a_longest_of_1": {"H#1": "-0.56 -0.56 -0.57", "N#2": "-0.58 -0.58 -0.58", "Ga#3": "0.07 0.07 0.00", "Ga#4": "0.00 0.07 0.07", "Ga#5": "0.07 0.00 0.07"}, "changes_of_bonds_with_those_moves": {"N#2–Ga#4": 0.28, "N#2–Ga#3": 0.27, "N#2–Ga#5": 0.28}, "direction_of_N#2's_move": "0° from a ⟨111⟩ direction", "isotopes_in_r²SCAN": [{"change": "D in place of H at H#1", "wavenumber_cm⁻¹": 388, "shift_cm⁻¹": -10.7, "ratio_of_H's_to_D's": 1.027}, {"change": "¹⁵N in place of ¹⁴N at N#2", "wavenumber_cm⁻¹": 387, "shift_cm⁻¹": -10.9}]}], "light_atoms_in_r²SCAN": [{"atom": "H#1", "neighbours_Å": {"N#2": 1.028}, "principal_axes": [{"axis": "-0.58 -0.58 -0.58", "force_constant_eV/Å²": 38.2, "own_wavenumber_cm⁻¹": 3212, "quartiles_cm⁻¹": [3320, 3320, 3320]}, {"axis": "-0.79 0.58 0.21", "force_constant_eV/Å²": 2.66, "own_wavenumber_cm⁻¹": 848, "quartiles_cm⁻¹": [880, 880, 880]}, {"axis": "-0.21 -0.57 0.79", "force_constant_eV/Å²": 2.66, "own_wavenumber_cm⁻¹": 848, "quartiles_cm⁻¹": [880, 880, 880]}], "harmonic_zero_point_energy_saved_by_D_meV": 86}, {"atom": "N#2", "neighbours_Å": {"H#1": 1.028, "Ga#4": 2.074, "Ga#3": 2.074, "Ga#5": 2.075}, "principal_axes": [{"axis": "-0.58 -0.58 -0.58", "force_constant_eV/Å²": 43.5, "own_wavenumber_cm⁻¹": 919, "quartiles_cm⁻¹": [400, 400, 400]}, {"axis": "-0.75 0.10 0.65", "force_constant_eV/Å²": 11.1, "own_wavenumber_cm⁻¹": 465, "quartiles_cm⁻¹": [430, 430, 430]}, {"axis": "0.32 -0.81 0.49", "force_constant_eV/Å²": 11.1, "own_wavenumber_cm⁻¹": 465, "quartiles_cm⁻¹": [430, 430, 430]}]}], "bonds_by_method_with_64_sites_and_one_k_point_Å": {"H#1–N#2": {"r²SCAN": 1.026, "HSE06": 1.023, "PBEsol": 1.039, "RPBE": 1.031}}, "host_crystal": {"primitive_cell_Å": ["2.8340 -2.8341 0.0000", "-2.8340 0.0000 -2.8340", "2.8340 2.8341 0.0000"], "supercell_matrices": {"64 sites": [[2, 4, 2], [2, 0, 2], [2, 0, -2]]}}, "run_times": ["r²SCAN relaxation, force constants and local modes, in VASP, in the small cell, on a 2×2×2 k-mesh (65 atoms): 6,489 s on 32 vCPUs (AMD EPYC).", "r²SCAN relaxation and displacements, in VASP, in the small cell (65 atoms): 1,986 s on 16 vCPUs (AMD EPYC).", "HSE06 relaxation and displacements, in VASP, in the small cell (65 atoms): 2,475 s on 32 vCPUs (AMD EPYC).", "PBEsol relaxation and displacements, in VASP, in the small cell (65 atoms): 599 s on 16 vCPUs (AMD EPYC).", "RPBE relaxation and displacements, in VASP, in the small cell (65 atoms): 680 s on 16 vCPUs (AMD EPYC).", "r²SCAN single point at another spin, in VASP, in the small cell (65 atoms): 109 s on 32 vCPUs (AMD EPYC)."]}